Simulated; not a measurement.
{"material": "amorphous Ge₂₁Ga₇S₄₂.₅Te₂₉.₅", "family": "chalcogenide glasses", "design": {"Ge": 21, "As": 0, "Sb": 0, "Si": 0, "Ga": 7, "chalcogens": {"S": 59, "Te": 41}}, "nominal_atomic_percent": {"Ge": 21, "Ga": 7, "S": 42.48, "Te": 29.52}, "method": "One small cell of this glass, which a learned potential quenched from the melt. r²SCAN-D3 in the DFT code relaxed the atoms without spin, in a cell whose volume the potential had set, and HSE06 was run on the result. A gap lies between a cell's highest filled and lowest empty levels at Γ. The gap without tail states leaves about four orbitals per hundred atoms out of each band. The formation energy is from the elements' crystals, with no correction. The quench is many orders of magnitude faster than any real melt's, and the glass has no hydrogen or pores, so a deposited film may be denser or lighter. This composition may crystallise or unmix when it is really melted. In tests r²SCAN-D3 lowered the potential's resting cells by 20 to 75 meV/atom, so the potential's structures are approximate.", "check_against_measurements": "None of these values has been checked against measurements.", "atoms_in_the_cell": {"Ga": 6, "Ge": 17, "S": 35, "Te": 24}, "shows_crystalline_order": false, "formation_energy_ev_per_atom": -0.224, "r2scan_gap_ev": 0.654, "r2scan_gap_without_tail_states_ev": 1.513, "hse06_gap_ev": 0.988, "hse06_gap_without_tail_states_ev": 1.96, "relaxation": {"converged": true, "steps": 33, "energy_change_ev": -1.781, "largest_force_left_ev_per_angstrom": 0.03}, "structure_from_the_learned_potential": {"cubic_cell_side_angstrom": 13.513, "positions_angstrom": {"Ga": [[13.463, 6.58, 6.498], [0.652, 2.063, 3.407], [12.72, 3.362, 0.221], [8.365, 11.456, 6.228], [6.483, 8.549, 5.996], [2.674, 3.302, 0.715]], "Ge": [[5.875, 7.368, 11.135], [4.339, 4.49, 11.215], [3.154, 7.878, 5.449], [8.293, 7.5, 3.21], [9.388, 10.469, 12.184], [0.47, 3.294, 7.132], [10.184, 4.954, 2.175], [4.685, 6.5, 3.176], [8.074, 0.257, 12.709], [2.117, 0.705, 6.414], [10.198, 8.497, 6.422], [5.404, 1.367, 1.951], [6.104, 0.467, 5.218], [11.787, 3.894, 4.934], [5.699, 1.347, 9.254], [8.062, 9.628, 9.116], [11.249, 6.327, 12.811]], "S": [[5.109, 13.156, 3.357], [9.74, 4.467, 4.336], [10.553, 3.17, 0.918], [8.268, 0.07, 5.362], [13.179, 5.541, 4.475], [10.516, 10.688, 6.545], [10.269, 7.881, 4.258], [4.117, 3.09, 2.45], [0.796, 1.312, 8.141], [12.024, 1.901, 4.002], [7.709, 6.123, 11.311], [11.577, 7.293, 7.646], [1.438, 0.032, 2.829], [1.905, 2.764, 5.302], [6.163, 9.384, 10.271], [6.775, 6.676, 4.688], [3.045, 5.105, 12.911], [8.21, 5.876, 1.665], [8.203, 7.926, 7.542], [3.85, 8.688, 3.487], [1.227, 5.195, 7.902], [6.98, 10.358, 4.794], [13.159, 1.25, 12.926], [7.686, 11.825, 11.693], [4.501, 8.569, 7.085], [4.425, 6.258, 9.842], [3.413, 5.722, 4.995], [8.585, 8.78, 13.367], [11.661, 6.497, 1.633], [9.984, 9.454, 10.246], [1.117, 8.542, 6.015], [12.886, 4.896, 12.097], [11.751, 3.439, 7.101], [7.471, 11.583, 8.31], [0.757, 3.858, 1.91]], "Te": [[12.873, 12.393, 10.385], [1.047, 12.362, 4.886], [11.454, 10.324, 2.245], [5.507, 0.965, 12.85], [1.122, 7.947, 0.277], [0.25, 10.726, 8.328], [11.413, 11.733, 13.345], [7.052, 3.211, 7.823], [9.665, 1.677, 11.163], [2.247, 11.313, 11.956], [8.924, 13.332, 1.621], [3.404, 2.648, 9.705], [4.606, 7.991, 13.375], [7.766, 9.729, 1.98], [5.853, 3.074, 5.393], [2.584, 9.891, 9.601], [12.617, 8.565, 12.041], [7.789, 2.206, 2.43], [2.047, 1.19, 12.828], [6.753, 3.958, 12.071], [4.543, 10.751, 13.494], [10.44, 13.304, 9.318], [0.65, 9.705, 2.363], [4.514, 13.223, 7.232]]}}, "structure_relaxed_by_dft": {"cubic_cell_side_angstrom": 13.513, "positions_angstrom": {"Ga": [[13.407, 6.409, 6.554], [0.622, 1.916, 3.246], [12.822, 3.473, 0.074], [8.458, 11.464, 6.228], [6.342, 8.636, 5.989], [2.711, 3.108, 0.656]], "Ge": [[5.849, 7.451, 11.247], [4.496, 4.494, 11.315], [3.117, 7.858, 5.601], [8.297, 7.679, 3.28], [9.237, 10.584, 12.265], [0.452, 3.131, 7.133], [10.277, 5.125, 2.11], [4.533, 6.484, 3.272], [8.203, 0.356, 12.879], [2.107, 0.608, 6.263], [10.193, 8.456, 6.48], [5.508, 1.431, 2.031], [6.281, 0.53, 5.239], [11.811, 3.724, 4.824], [5.717, 1.146, 9.261], [7.92, 9.684, 9.147], [11.18, 6.159, 12.72]], "S": [[5.319, 13.157, 3.394], [9.836, 4.509, 4.223], [10.573, 3.472, 0.621], [8.434, 0.127, 5.613], [13.332, 5.296, 4.555], [10.563, 10.639, 6.582], [10.288, 7.908, 4.311], [3.943, 2.885, 2.511], [1.003, 1.182, 8.139], [11.969, 1.844, 3.672], [7.738, 6.31, 11.224], [11.486, 7.116, 7.648], [1.627, 13.486, 2.792], [1.796, 2.655, 5.256], [6.023, 9.424, 10.252], [6.761, 6.815, 4.667], [3.223, 4.995, 13.043], [8.296, 6.089, 1.692], [8.129, 8.041, 7.553], [3.736, 8.686, 3.63], [1.052, 5.027, 8.025], [6.967, 10.465, 4.847], [13.182, 1.461, 12.555], [7.525, 11.951, 11.947], [4.463, 8.688, 7.18], [4.364, 6.301, 10.028], [3.522, 5.724, 5.23], [8.634, 8.871, 13.497], [11.91, 6.473, 1.538], [9.803, 9.552, 10.321], [1.031, 8.36, 6.181], [13.214, 5.151, 12.09], [11.752, 3.061, 6.947], [7.425, 11.615, 8.264], [0.82, 3.716, 1.793]], "Te": [[12.862, 12.447, 10.316], [1.02, 12.256, 4.796], [11.729, 9.521, 1.37], [5.614, 1.096, 12.933], [1.341, 7.497, 12.638], [0.218, 10.644, 8.389], [11.131, 11.982, 13.433], [5.736, 3.534, 8.042], [9.89, 1.665, 11.277], [1.656, 10.419, 12.616], [9.098, 0.147, 1.802], [3.436, 2.632, 9.794], [4.728, 7.976, 0.083], [7.819, 9.959, 2.165], [6.288, 3.12, 5.257], [2.543, 10.707, 9.844], [12.428, 8.592, 12.034], [7.738, 2.542, 2.583], [2.103, 1.194, 12.473], [6.947, 4.137, 12.107], [4.358, 10.656, 13.352], [10.387, 13.328, 9.38], [0.699, 9.634, 2.249], [4.56, 13.195, 7.125]]}}, "run_times": ["a learned potential's quench at 0.5 K/ps in LAMMPS, 4 melts to a run, 4 runs (400 atoms): 6,420 to 6,956 s each on 4 vCPUs (AMD EPYC).", "a learned potential's quench of 6 small cells in LAMMPS (81 atoms): 417 s on 4 vCPUs (AMD EPYC).", "r²SCAN-D3 relaxation, 6 runs (79 to 82 atoms): 131 to 433 s each on 16 vCPUs (AMD EPYC, Intel Xeon).", "r²SCAN-D3 single point, 6 runs (79 to 82 atoms): 12 to 23 s each on 16 vCPUs (AMD EPYC, Intel Xeon).", "HSE06 single point, 6 runs (79 to 82 atoms): 20 to 49 s each on 16 vCPUs (AMD EPYC, Intel Xeon)."]}